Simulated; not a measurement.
{"material": "Pnma Sb₂Se₃(101) on I4/mmm Bi₂O₂Se(103)", "family": "junctions of semiconductors and insulators", "design": {"substrate": "Bi2O2Se", "film": "Sb2Se3", "fit": 1}, "method": "One abrupt interface between two stoichiometric slabs in vacuum, at 0 K, with the film strained to the substrate. Indices are on the axes of each space group's standard setting. Each crystal was relaxed beforehand in r²SCAN+rVV10 in VASP. The learned potential PET-MAD ranked its faces and endings, and with D3 chose the arrangement, and but for magnetic metals and some other magnets set the film's thinning and inner displacements and each slab's far face, which DFT holds as they are. r²SCAN+rVV10 in our DFT code (PAW, 480 eV, dipole correction) relaxed up to 6 Å on each side of the interface, and the same atoms of each slab alone, for up to three pairs of endings. The values are those of the pair with the highest work of separation less the cost of its two cuts, which is the potential's less what the bare slabs gain in DFT. Band edges are those of the unstrained bulk crystals in HSE06, plus any spin–orbit shift, lined up by the atoms' potentials in each slab's middle, and followed to the interface along any field there. The spin–orbit shifts of Bi₂O₂Se are HSE06's own, on that build. They're how far the whole zone's edges move, against the mean potential, when the coupling is turned on. The spin–orbit shifts of Sb₂Se₃ are from r²SCAN in VASP.", "check_against_measurements": {"summary": "The valence offsets were compared with published measurements on 103 pairs, whatever face was measured, and the conduction offsets on 40, many of them derived from measured gaps. They were 0.91 and 0.93 eV off (root mean square). Half of the valence offsets were within 0.38 eV, but 19 missed by over 1 eV, and the worst by 3.9 eV. Sorted afterwards, those with a face that is said to be made neutral by a partly filled plane, or with a warning of a field, did no better than predicting no change, and those with a gap of over 6 eV were about 1.2 eV off. The work and the dipole are unchecked. About a fifth of the library was added after this comparison: most of its magnets, ordered alloys and semimetals, every crystal of over 24 atoms, and those with Pr, Nd or a noble gas.", "properties": {"valence offset": {"bar": "missed, with a mean error in a change of 0.92 eV, against a bar of 0.35 and 1.76 for predicting no change", "least_change_taken_as_resolved": "0.95 eV"}, "conduction offset": {"bar": "missed, with a mean error in a change of 0.70 eV, against a bar of 0.35 and 1.42 for predicting no change", "least_change_taken_as_resolved": "0.95 eV"}}}, "known_limit": "Our DFT code often warns that a k-mesh, which is shifted off Γ, lacks the crystal's symmetry. For 107 bulk crystals with that warning, the HSE06 gaps were within 0.1 eV of VASP's. Its effect on the slabs is untested.", "warnings": ["Nothing tests how far the two crystals would react in time, or whether this interface could be grown. Other faces, endings or oxygen contents can give very different values."], "caution": "Some of these results are doubtful; see the notes after them.", "substrate": {"formula": "Bi2O2Se", "space_group": "I4/mmm", "lattice_lengths_A": [3.884, 3.884, 12.224], "face": "(103)", "cells_in_the_ending": 1, "outer_planes_before_relaxing": "O, BiSe at 0.6 Å, Bi at 0.9 Å, O at 1.4 Å", "on_the_relaxed_bare_face": "each element's outermost atom lies at a depth of 0.0 Å for O, 0.6 Å for Bi and 0.8 Å for Se", "hse06_gap_eV": 0.86, "r2scan_rvv10_gap_without_spin_orbit_coupling_eV": 0.85, "spin_orbit_coupling_included": true, "bare_ionisation_energy_eV": 5.48, "bare_electron_affinity_eV": 4.62}, "film": {"formula": "Sb2Se3", "space_group": "Pnma", "lattice_lengths_A": [11.993, 3.991, 11.636], "face": "(101)", "cells_in_the_ending": 1, "outer_planes_before_relaxing": "Se, Se at 1.4 Å, Sb at 1.8 Å, SbSe at 2.2 Å", "on_the_relaxed_bare_face": "each element's outermost atom lies at a depth of 0.0 Å for Se and 1.7 Å for Sb", "note": "The lattice lengths are the unstrained crystal's, and the bare levels the strained film's.", "hse06_gap_eV": 1.34, "r2scan_rvv10_gap_without_spin_orbit_coupling_eV": 1.12, "spin_orbit_coupling_included": true, "bare_ionisation_energy_eV": 5.83, "bare_electron_affinity_eV": 4.49}, "fit": "1 cell of Sb₂Se₃(101) on 2 of Bi₂O₂Se(103), with [010] along [010], in 65.6 Å² and 140 atoms; the film is strained by +1.1% and −2.7% in the plane and +1.3% along its normal", "values": {"valence_offset_eV": 0.21, "conduction_offset_eV": 0.69, "work_of_separation_J_per_m2": 0.49, "shortest_distance_across_A": 2.7, "interface_dipole_eV": 0.56, "alignment": "staggered (type II), with the lower conduction edge in Bi₂O₂Se and the higher valence edge in Sb₂Se₃"}, "standard_errors": {}, "definitions": {"valence_offset_eV": "The film's valence edge less the substrate's.", "conduction_offset_eV": "The film's conduction edge less the substrate's.", "work_of_separation_J_per_m2": "The energy to part the interface into two relaxed slabs, with the film still strained.", "shortest_distance_across_A": "The shortest distance between an atom of the substrate and one of the film.", "interface_dipole_eV": "How far joining raises the film's levels against the substrate's, from where a common vacuum level puts them."}, "search": ["the learned potential PET-MAD, with D3's dispersion, relaxed 32 placings, and has a work of separation of 0.47 J/m² for this one", "Bi₂O₂Se ends, before relaxing and in one cell of its face, in O, BiSe at 0.6 Å, Bi at 0.9 Å, O at 1.4 Å", "Sb₂Se₃ ends, before relaxing and in one cell of its face, in Se, Se at 1.4 Å, Sb at 1.8 Å, SbSe at 2.2 Å"], "other_endings": [], "bonding": "shortest distance across 2.70 Å (Sb–Se, the film's atom first); contacts within 1.17 times their covalent radii and 0.7 Å of both atoms' shortest: Sb–Se 1.5 per nm² at 2.70 Å, Se–Bi 3.0 per nm² at 2.94–3.00 Å", "structure": {"cell_A": [[3.884, 0.0, 0.0], [0.0, 16.889, 0.0], [0.0, 0.0, 61.44]], "symbols": "O Bi Se Bi O O Bi Se Bi O O Bi Se Bi O O Bi Se Bi O O Bi Se Bi O O Bi Se Bi O O Bi Se Bi O O Bi Se Bi O O Bi Se Bi O O Bi Se Bi O O Bi Se Bi O O Bi Se Bi O O Bi Se Bi O O Bi Se Bi O O Bi Se Bi O O Bi Se Bi O Se Se Sb Se Sb Sb Se Sb Se Se Se Se Sb Se Sb Sb Se Sb Se Se Se Se Sb Se Sb Sb Se Sb Se Se Se Se Sb Se Sb Sb Se Sb Se Se Se Se Sb Se Sb Sb Se Sb Se Se Se Se Sb Se Sb Sb Se Sb Se Se", "substrate_atoms": 80, "positions_from_the_learned_potential_A": [[1.91, 6.69, 6.78], [1.92, 4.45, 7.31], [3.87, 1.99, 7.58], [3.8, 7.52, 7.62], [3.86, 5.38, 8.12], [1.93, 4.14, 9.51], [1.94, 1.85, 9.91], [1.97, 7.63, 10.14], [3.87, 4.98, 10.46], [3.88, 2.8, 10.93], [1.94, 1.41, 12.29], [3.88, 7.6, 12.83], [1.94, 4.96, 12.99], [3.88, 2.32, 13.16], [3.88, 0.07, 13.7], [3.88, 7.17, 15.1], [3.88, 4.92, 15.64], [1.94, 2.28, 15.81], [1.94, 8.08, 15.97], [1.94, 5.83, 16.51], [3.88, 4.49, 17.91], [3.88, 2.24, 18.45], [3.88, 8.04, 18.62], [1.94, 5.4, 18.78], [1.94, 3.15, 19.32], [3.88, 1.81, 20.73], [1.94, 8.0, 21.26], [3.88, 5.36, 21.43], [1.94, 2.72, 21.6], [1.94, 0.47, 22.13], [1.94, 7.5, 23.47], [1.95, 5.34, 23.98], [0.0, 2.54, 24.24], [1.94, 0.13, 24.41], [0.0, 6.18, 24.87], [1.94, 4.92, 26.28], [1.95, 2.79, 26.98], [0.0, 16.8, 27.16], [0.01, 5.87, 27.12], [0.01, 3.67, 27.69], [3.86, 15.13, 6.78], [3.86, 12.89, 7.31], [1.93, 10.44, 7.58], [1.86, 15.97, 7.62], [1.92, 13.82, 8.12], [3.88, 12.58, 9.51], [3.88, 10.29, 9.91], [0.03, 16.08, 10.14], [1.93, 13.43, 10.46], [1.93, 11.24, 10.93], [3.88, 9.85, 12.29], [1.94, 16.04, 12.83], [3.88, 13.4, 12.99], [1.94, 10.76, 13.16], [1.94, 8.51, 13.7], [1.94, 15.61, 15.1], [1.94, 13.36, 15.64], [3.88, 10.72, 15.81], [3.88, 16.53, 15.97], [3.88, 14.27, 16.51], [1.94, 12.93, 17.91], [1.94, 10.68, 18.45], [1.94, 16.49, 18.62], [3.88, 13.85, 18.78], [3.88, 11.59, 19.32], [1.94, 10.25, 20.73], [3.88, 16.44, 21.26], [1.94, 13.81, 21.43], [3.88, 11.17, 21.6], [3.88, 8.91, 22.13], [0.0, 16.03, 23.55], [3.88, 13.78, 24.05], [1.94, 11.19, 24.22], [0.0, 8.46, 24.48], [1.94, 14.67, 25.0], [3.88, 13.38, 26.35], [3.87, 11.12, 26.82], [1.94, 8.35, 26.75], [1.94, 14.2, 27.17], [1.94, 12.01, 27.62], [1.95, 3.11, 54.66], [0.01, 6.27, 53.4], [0.01, 3.64, 52.97], [0.0, 9.81, 52.94], [1.94, 11.53, 52.45], [1.95, 7.04, 51.54], [0.0, 14.04, 51.49], [1.94, 16.18, 50.87], [1.95, 4.66, 50.53], [0.0, 1.15, 50.14], [1.95, 11.16, 49.85], [0.01, 7.71, 49.32], [3.88, 13.07, 49.1], [1.94, 15.23, 48.46], [0.01, 5.27, 48.45], [0.0, 0.71, 47.5], [1.94, 2.52, 47.3], [1.95, 8.55, 46.92], [1.95, 5.9, 46.55], [1.94, 11.81, 46.42], [0.0, 8.71, 45.1], [0.0, 14.61, 44.95], [0.0, 11.96, 44.6], [0.0, 1.12, 44.22], [1.95, 2.94, 44.03], [1.94, 15.27, 43.07], [0.0, 5.3, 43.06], [1.95, 7.46, 42.43], [1.95, 12.84, 42.17], [0.0, 9.33, 41.67], [1.95, 2.5, 41.39], [0.0, 15.88, 40.89], [0.0, 4.37, 40.64], [1.94, 6.53, 40.0], [0.01, 13.45, 39.99], [0.0, 8.9, 39.04], [1.94, 10.71, 38.84], [1.95, 16.74, 38.46], [1.95, 14.09, 38.09], [1.94, 3.11, 37.96], [0.0, 0.01, 36.64], [0.0, 5.91, 36.49], [0.0, 3.26, 36.14], [0.0, 9.31, 35.76], [1.95, 11.12, 35.57], [1.94, 6.57, 34.61], [0.01, 13.6, 34.44], [1.94, 15.89, 33.62], [1.95, 4.18, 33.54], [0.0, 0.77, 32.88], [1.95, 10.78, 32.89], [0.01, 7.2, 32.59], [0.0, 12.66, 32.05], [1.95, 14.71, 31.26], [0.01, 4.86, 31.45], [3.88, 0.22, 29.91], [1.94, 2.07, 29.88], [1.95, 8.61, 30.76], [1.94, 5.97, 29.73], [0.0, 9.96, 29.57]], "relaxed_positions_A": [[1.91, 6.69, 6.78], [1.92, 4.45, 7.31], [3.87, 1.99, 7.58], [3.8, 7.52, 7.62], [3.86, 5.38, 8.12], [1.93, 4.14, 9.51], [1.94, 1.85, 9.91], [1.97, 7.63, 10.14], [3.87, 4.98, 10.46], [3.88, 2.8, 10.93], [1.94, 1.41, 12.29], [3.88, 7.6, 12.83], [1.94, 4.96, 12.99], [3.88, 2.32, 13.16], [3.88, 0.07, 13.7], [3.88, 7.17, 15.1], [3.88, 4.92, 15.64], [1.94, 2.28, 15.81], [1.94, 8.08, 15.97], [1.94, 5.83, 16.51], [3.88, 4.49, 17.91], [3.88, 2.24, 18.45], [3.88, 8.04, 18.62], [1.94, 5.4, 18.78], [1.94, 3.15, 19.32], [3.88, 1.81, 20.73], [1.94, 8.0, 21.26], [3.88, 5.36, 21.43], [1.94, 2.72, 21.6], [1.94, 0.47, 22.13], [1.94, 7.51, 23.5], [1.94, 5.35, 24.01], [-0.0, 2.54, 24.25], [1.94, 0.13, 24.38], [0.0, 6.19, 24.89], [1.94, 4.92, 26.3], [1.94, 2.79, 27.01], [-0.0, 16.8, 27.22], [0.0, 5.87, 27.14], [0.0, 3.66, 27.7], [3.86, 15.13, 6.78], [3.86, 12.89, 7.31], [1.93, 10.44, 7.58], [1.86, 15.97, 7.62], [1.92, 13.82, 8.12], [3.88, 12.58, 9.51], [3.88, 10.29, 9.91], [0.03, 16.08, 10.14], [1.93, 13.43, 10.46], [1.93, 11.24, 10.93], [3.88, 9.85, 12.29], [1.94, 16.04, 12.83], [3.88, 13.4, 12.99], [1.94, 10.76, 13.16], [1.94, 8.51, 13.7], [1.94, 15.61, 15.1], [1.94, 13.36, 15.64], [3.88, 10.72, 15.81], [3.88, 16.53, 15.97], [3.88, 14.27, 16.51], [1.94, 12.93, 17.91], [1.94, 10.68, 18.45], [1.94, 16.49, 18.62], [3.88, 13.85, 18.78], [3.88, 11.59, 19.32], [1.94, 10.25, 20.73], [3.88, 16.44, 21.26], [1.94, 13.81, 21.43], [3.88, 11.17, 21.6], [3.88, 8.91, 22.13], [-0.0, 16.03, 23.55], [3.88, 13.78, 24.08], [1.95, 11.17, 24.24], [0.0, 8.47, 24.47], [1.94, 14.66, 25.02], [3.88, 13.36, 26.37], [3.88, 11.09, 26.85], [1.94, 8.36, 26.83], [1.94, 14.17, 27.19], [1.94, 11.99, 27.63], [1.95, 3.16, 54.66], [0.01, 6.31, 53.4], [0.01, 3.68, 52.97], [0.0, 9.85, 52.94], [1.94, 11.57, 52.45], [1.95, 7.08, 51.54], [0.0, 14.08, 51.49], [1.94, 16.22, 50.87], [1.95, 4.7, 50.53], [0.0, 1.19, 50.14], [1.95, 11.2, 49.85], [0.01, 7.75, 49.32], [3.88, 13.11, 49.1], [1.94, 15.27, 48.46], [0.0, 5.31, 48.45], [0.0, 0.76, 47.5], [1.94, 2.56, 47.3], [1.95, 8.59, 46.92], [1.95, 5.94, 46.55], [1.94, 11.85, 46.42], [0.0, 8.75, 45.11], [0.0, 14.65, 44.95], [0.0, 12.0, 44.6], [0.0, 1.16, 44.22], [1.95, 2.98, 44.03], [1.94, 15.31, 43.07], [0.0, 5.34, 43.06], [1.95, 7.5, 42.43], [1.95, 12.88, 42.17], [0.0, 9.37, 41.68], [1.95, 2.54, 41.39], [0.0, 15.92, 40.89], [0.0, 4.41, 40.64], [1.94, 6.57, 40.0], [0.0, 13.49, 39.99], [0.0, 8.94, 39.04], [1.94, 10.75, 38.84], [1.95, 16.78, 38.46], [1.95, 14.13, 38.09], [1.94, 3.15, 37.96], [0.0, 0.05, 36.64], [0.0, 5.95, 36.49], [0.0, 3.3, 36.14], [0.0, 9.35, 35.76], [1.95, 11.16, 35.57], [1.94, 6.61, 34.61], [0.0, 13.51, 34.52], [1.94, 15.92, 33.62], [1.94, 4.23, 33.57], [0.0, 0.79, 32.93], [1.94, 10.69, 32.9], [0.0, 7.3, 32.54], [0.0, 12.61, 32.13], [1.94, 14.68, 31.3], [0.0, 4.92, 31.44], [3.89, 0.26, 29.89], [1.94, 2.11, 29.93], [1.94, 8.71, 30.64], [1.94, 5.91, 29.72], [0.0, 10.27, 29.67]], "largest_force_eV_per_A": 0.044}, "notes_on_the_results": {"warnings": ["The joined cell has rearranged, moving an atom of Se in Sb₂Se₃ by 2.5 Å, and another search could end elsewhere.", "The comparison with measurements had no search of the whole zone, and took every spin–orbit shift from r²SCAN, so it doesn't test how the edges of Bi₂O₂Se are found here."]}, "run_times": ["structure search with the learned potential PET-MAD and D3 (140 atoms): 384 s on 16 vCPUs (AMD EPYC).", "r²SCAN+rVV10 potentials and edges of a bulk crystal in our DFT code, 2 runs (5 to 20 atoms): 5 to 27 s each on 16 vCPUs (AMD EPYC).", "HSE06 band edges of a bulk crystal in our DFT code, 2 runs (5 to 20 atoms): 6 to 43 s each on 16 vCPUs (AMD EPYC).", "r²SCAN+rVV10 relaxation of a slab in our DFT code, 3 runs (60 to 140 atoms): 91 to 3,166 s each on 16 vCPUs (AMD EPYC, Intel Xeon).", "r²SCAN+rVV10 single point of a slab in our DFT code, 3 runs (60 to 140 atoms): 46 to 932 s each on 16 vCPUs (AMD EPYC, Intel Xeon).", "HSE06 band edges of Bi₂O₂Se, at listed points and over the zone, in our DFT code (5 atoms): 14 s on 16 vCPUs (AMD EPYC).", "HSE06 band edges of Bi₂O₂Se over the zone, without and with spin–orbit coupling, each started from r²SCAN, in our DFT code (5 atoms): 34 s on 16 vCPUs (Intel Xeon).", "HSE06 band edges of Sb₂Se₃, at listed points and over the zone, in our DFT code (20 atoms): 54 s on 16 vCPUs (Intel Xeon)."]}